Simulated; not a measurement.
{"formula": "Y3Ir2In4", "space_group": "P-6", "property": "plasma frequency and Fermi velocity", "method": {"name": "r²SCAN", "program": "The DFT code and BoltzTraP2 26.3.1", "known_error": "In our tests on 28 metals, its plasma frequencies missed the measured ones by 13% in the median and were mostly too high, most of all in the magnets Fe and FeSn, at 1.7 and 2.6 times the measured."}, "notes": ["BoltzTraP2 interpolated the bands from 126 irreducible k-points. The sums over the Fermi surface are at 300 K, without spin–orbit coupling. The plasma frequency is Drude's, unscreened. All electrons are taken to have one mean free path λ, which isn't calculated. Correlations that make electrons heavier are left out."], "values": {"plasma_frequency_eV": 3.36, "rms_fermi_velocity_1e5_m_per_s": 4.11, "resistivity_times_mean_free_path_1e-16_ohm_m2": 19.4, "lowest_plasma_frequency_eV": 2.45, "highest_plasma_frequency_eV": 4.67, "resistivity_times_mean_free_path_along_best_axis_1e-16_ohm_m2": 9.7, "resistivity_times_mean_free_path_along_worst_axis_1e-16_ohm_m2": 38.6}, "structure": {"cell": {"a": 7.765, "c": 3.887}, "sites": [["Y", "3j", 0.0321, 0.4133, 0], ["Ir", "1a", 0, 0, 0], ["Ir", "1d", "1/3", "2/3", 0.5], ["In", "1f", "2/3", "1/3", 0.5], ["In", "3k", 0.0019, 0.7471, 0.5]], "relaxed_in": "r²SCAN", "starting_structure": "a guess, made by putting other elements into another crystal's structure, and relaxing or resizing it with learned potentials"}, "ground_state": {"method": "r²SCAN", "program": "dft", "energy_above_hull_meV_per_atom": 0, "magnetic_order": "none"}, "notes_on_the_results": {"notes": ["The plasma frequency is 2.45 eV in the ab plane and 4.67 along c, with a root mean square of 3.36. On their own k-mesh, these sums have 0.58 states per eV and atom at the Fermi level.", "The resistivity times λ is 38.6 × 10⁻¹⁶ Ω m² in the ab plane and 9.70 along c, with a harmonic mean of 19.4."]}, "run_times": {"this_property": ["r²SCAN single point with band energies (9 atoms, 250 k-points, bands at 56 k-points): 22 s on 4 vCPUs (AMD EPYC).", "r²SCAN single point with band energies, 2 runs (9 atoms, 250 k-points): 12 s (bands at 126 k-points) and 23 s (bands at 320 k-points) on 16 vCPUs (AMD EPYC).", "BoltzTraP2, band interpolation and Boltzmann transport, 2 runs (9 atoms, 6 bands): 6 s (56 irreducible k-points) and 6 s (126 irreducible k-points) on 4 vCPUs (AMD EPYC).", "Together these used 12 vCPU-minutes."]}}